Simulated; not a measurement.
{"material": "Pnma GeS(100) on R-3m MgCN₂(11-20)", "family": "junctions of semiconductors and insulators", "design": {"substrate": "MgCN2", "film": "GeS", "fit": 1}, "method": "One abrupt interface between two stoichiometric slabs in vacuum, at 0 K, with the film strained to the substrate. Indices are on the axes of each space group's standard setting. Each crystal was relaxed beforehand in r²SCAN+rVV10 in VASP. The learned potential PET-MAD ranked its faces and endings, and with D3 chose the arrangement, and but for magnetic metals and some other magnets set the film's thinning and inner displacements and each slab's far face, which DFT holds as they are. r²SCAN+rVV10 in our DFT code (PAW, 480 eV, dipole correction) relaxed up to 6 Å on each side of the interface, and the same atoms of each slab alone, for up to three pairs of endings. The values are those of the pair with the highest work of separation less the cost of its two cuts, which is the potential's less what the bare slabs gain in DFT. Band edges are those of the unstrained bulk crystals in HSE06, plus any spin–orbit shift from r²SCAN in VASP, lined up by the atoms' potentials in each slab's middle, and followed to the interface along any field there.", "check_against_measurements": {"summary": "The valence offsets were compared with published measurements on 103 pairs, whatever face was measured, and the conduction offsets on 40, many of them derived from measured gaps. They were 0.91 and 0.93 eV off (root mean square). Half of the valence offsets were within 0.38 eV, but 19 missed by over 1 eV, and the worst by 3.9 eV. Sorted afterwards, those with a face that is said to be made neutral by a partly filled plane, or with a warning of a field, did no better than predicting no change, and those with a gap of over 6 eV were about 1.2 eV off. The work and the dipole are unchecked. About a fifth of the library was added after this comparison: most of its magnets, ordered alloys and semimetals, every crystal of over 24 atoms, and those with Pr, Nd or a noble gas.", "properties": {"valence offset": {"bar": "missed, with a mean error in a change of 0.92 eV, against a bar of 0.35 and 1.76 for predicting no change", "least_change_taken_as_resolved": "0.95 eV"}, "conduction offset": {"bar": "missed, with a mean error in a change of 0.70 eV, against a bar of 0.35 and 1.42 for predicting no change", "least_change_taken_as_resolved": "0.95 eV"}}}, "known_limit": "Our DFT code often warns that a k-mesh, which is shifted off Γ, lacks the crystal's symmetry. For 107 bulk crystals with that warning, the HSE06 gaps were within 0.1 eV of VASP's. Its effect on the slabs is untested.", "warnings": ["Nothing tests how far the two crystals would react in time, or whether this interface could be grown. Other faces, endings or oxygen contents can give very different values."], "substrate": {"formula": "MgCN2", "space_group": "R-3m", "lattice_lengths_A": [3.243, 3.243, 14.116], "face": "(11-20)", "cells_in_the_ending": 1, "outer_planes_before_relaxing": "MgCN₂, MgCN₂ at 1.6 Å", "on_the_relaxed_bare_face": "each element's outermost atom lies at a depth of 0.0 Å for C, 0.0 Å for N and 0.3 Å for Mg", "hse06_gap_eV": 5.03, "r2scan_rvv10_gap_without_spin_orbit_coupling_eV": 4.21, "spin_orbit_coupling_included": false, "bare_ionisation_energy_eV": 6.03, "bare_electron_affinity_eV": 1.01}, "film": {"formula": "GeS", "space_group": "Pnma", "lattice_lengths_A": [10.519, 3.602, 4.409], "face": "(100)", "cells_in_the_ending": 1, "outer_planes_before_relaxing": "GeS, GeS at 2.5 Å", "on_the_relaxed_bare_face": "each element's outermost atom lies at a depth of 0.0 Å for Ge and 0.3 Å for S", "note": "The lattice lengths are the unstrained crystal's, and the bare levels the strained film's.", "hse06_gap_eV": 1.69, "r2scan_rvv10_gap_without_spin_orbit_coupling_eV": 1.3, "spin_orbit_coupling_included": true, "bare_ionisation_energy_eV": 5.16, "bare_electron_affinity_eV": 3.47}, "fit": "5 cells of GeS(100) on 3 of MgCN₂(11-20), with [011] along [1-100], in 79.3 Å² and 244 atoms; the film is strained by +1.2% and −1.4% in the plane and +0.2% along its normal", "values": {"valence_offset_eV": 0.96, "conduction_offset_eV": -2.37, "work_of_separation_J_per_m2": 0.37, "shortest_distance_across_A": 2.87, "interface_dipole_eV": 0.09, "alignment": "straddling (type I), with the lower conduction edge in GeS and the higher valence edge in GeS"}, "standard_errors": {}, "definitions": {"valence_offset_eV": "The film's valence edge less the substrate's.", "conduction_offset_eV": "The film's conduction edge less the substrate's.", "work_of_separation_J_per_m2": "The energy to part the interface into two relaxed slabs, with the film still strained.", "shortest_distance_across_A": "The shortest distance between an atom of the substrate and one of the film.", "interface_dipole_eV": "How far joining raises the film's levels against the substrate's, from where a common vacuum level puts them."}, "search": ["the learned potential PET-MAD, with D3's dispersion, relaxed 32 placings, and has a work of separation of 0.39 J/m² for this one", "MgCN₂ ends, before relaxing and in one cell of its face, in MgCN₂, MgCN₂ at 1.6 Å", "GeS ends, before relaxing and in one cell of its face, in GeS, GeS at 2.5 Å"], "other_endings": [], "bonding": "shortest distance across 2.87 Å (Ge–N, the film's atom first); contacts within 1.17 times their covalent radii and 0.7 Å of both atoms' shortest: Ge–Mg 1.3 per nm² at 2.98 Å", "structure": {"cell_A": [[-2.077, 5.219, 0.0], [-13.116, -5.219, 0.0], [0.0, 0.0, 57.6]], "symbols": "Mg C N N Mg C N N Mg C N N Mg C N N Mg C N N Mg C N N Mg C N N Mg C N N Mg C N N Mg C N N Mg C N N Mg C N N Mg C N N Mg C N N Mg C N N Mg C N N Mg C N N Mg C N N Mg C N N Mg C N N Mg C N N Mg C N N Mg C N N Mg C N N Mg C N N Mg C N N Mg C N N Mg C N N Mg C N N Mg C N N Mg C N N Mg C N N Mg C N N Mg C N N Mg C N N Mg C N N Ge S S Ge Ge S S Ge Ge S S Ge Ge S S Ge Ge S S Ge Ge S S Ge Ge S S Ge Ge S S Ge Ge S S Ge Ge S S Ge Ge S S Ge Ge S S Ge Ge S S Ge Ge S S Ge Ge S S Ge Ge S S Ge Ge S S Ge Ge S S Ge Ge S S Ge Ge S S Ge Ge S S Ge Ge S S Ge Ge S S Ge Ge S S Ge Ge S S Ge", "substrate_atoms": 144, "positions_from_the_learned_potential_A": [[-6.09, 2.61, 6.83], [-7.59, -0.0, 6.55], [-6.55, 0.65, 6.58], [-8.63, -0.65, 6.58], [-5.06, 0.0, 8.1], [-8.63, 2.61, 8.25], [-5.45, -2.1, 8.26], [-9.73, 2.09, 8.26], [-6.1, 2.61, 9.89], [-7.6, -0.0, 9.85], [-6.47, 0.47, 9.84], [-8.73, -0.47, 9.84], [-5.06, -0.0, 11.48], [-8.63, 2.61, 11.48], [-5.42, -2.16, 11.48], [-9.77, 2.16, 11.48], [-6.1, 2.61, 13.1], [-7.6, -0.0, 13.1], [-6.46, 0.45, 13.1], [-8.73, -0.45, 13.1], [-5.06, -0.0, 14.72], [-8.63, 2.61, 14.72], [-5.42, -2.16, 14.72], [-9.77, 2.16, 14.72], [-6.1, 2.61, 16.34], [-7.6, -0.0, 16.34], [-6.46, 0.45, 16.34], [-8.73, -0.45, 16.34], [-5.06, -0.0, 17.96], [-8.63, 2.61, 17.96], [-5.42, -2.16, 17.96], [-9.77, 2.16, 17.96], [-6.1, 2.63, 19.61], [-7.6, 0.0, 19.59], [-6.47, 0.47, 19.6], [-8.72, -0.46, 19.57], [-5.07, 0.03, 21.2], [-6.56, -2.6, 21.22], [-5.44, -2.11, 21.25], [-9.75, 2.13, 21.2], [-6.13, 2.66, 22.93], [-7.59, 0.01, 22.84], [-6.49, 0.54, 22.88], [-8.68, -0.52, 22.79], [-10.12, -0.04, 24.25], [-8.62, 2.61, 24.47], [-5.51, -1.95, 24.5], [-9.65, 1.95, 24.4], [-14.15, -2.61, 6.83], [-2.53, -0.0, 6.55], [-1.49, 0.65, 6.58], [-3.56, -0.65, 6.58], [-15.18, 0.0, 8.1], [-3.57, 2.61, 8.25], [-2.47, 3.12, 8.26], [-4.67, 2.09, 8.26], [-14.15, -2.61, 9.89], [-2.53, -0.0, 9.85], [-1.4, 0.47, 9.84], [-3.66, -0.47, 9.84], [-2.08, 5.22, 11.48], [-3.57, 2.61, 11.48], [-2.43, 3.06, 11.48], [-4.71, 2.16, 11.48], [-1.04, 2.61, 13.1], [-2.53, -0.0, 13.1], [-1.39, 0.45, 13.1], [-3.67, -0.45, 13.1], [-2.08, 5.22, 14.72], [-3.57, 2.61, 14.72], [-2.43, 3.06, 14.72], [-4.71, 2.16, 14.72], [-1.04, 2.61, 16.34], [-2.53, -0.0, 16.34], [-1.39, 0.45, 16.34], [-3.67, -0.45, 16.34], [-2.08, 5.22, 17.96], [-3.57, 2.61, 17.96], [-2.43, 3.06, 17.96], [-4.71, 2.16, 17.96], [-14.15, -2.61, 19.6], [-2.54, 0.0, 19.59], [-1.4, 0.44, 19.59], [-3.68, -0.44, 19.6], [-15.19, -0.01, 21.17], [-3.58, 2.62, 21.23], [-2.44, 3.06, 21.23], [-4.72, 2.18, 21.23], [-14.13, -2.63, 22.9], [-2.54, 0.01, 22.85], [-1.41, 0.46, 22.83], [-3.67, -0.44, 22.87], [-5.07, 0.06, 24.36], [-3.55, 2.66, 24.42], [-2.46, 3.21, 24.45], [-4.63, 2.09, 24.42], [-9.08, -2.61, 6.83], [-12.65, -0.0, 6.55], [-11.62, 0.65, 6.58], [-13.69, -0.65, 6.58], [-10.12, 0.0, 8.1], [-11.62, -2.61, 8.25], [-10.52, -2.1, 8.26], [-12.72, -3.12, 8.26], [-9.09, -2.61, 9.89], [-12.66, -0.0, 9.85], [-11.53, 0.47, 9.84], [-13.79, -0.47, 9.84], [-10.13, -0.0, 11.48], [-11.62, -2.61, 11.48], [-10.48, -2.16, 11.48], [-12.76, -3.06, 11.48], [-9.09, -2.61, 13.1], [-12.66, -0.0, 13.1], [-11.52, 0.45, 13.1], [-13.8, -0.45, 13.1], [-10.13, -0.0, 14.72], [-11.62, -2.61, 14.72], [-10.48, -2.16, 14.72], [-12.76, -3.06, 14.72], [-9.09, -2.61, 16.34], [-12.66, -0.0, 16.34], [-11.52, 0.45, 16.34], [-13.8, -0.45, 16.34], [-10.13, -0.0, 17.96], [-11.62, -2.61, 17.96], [-10.48, -2.16, 17.96], [-12.76, -3.06, 17.96], [-9.08, -2.61, 19.59], [-12.66, -0.01, 19.58], [-11.53, 0.44, 19.58], [-13.8, -0.46, 19.58], [-10.11, -0.01, 21.15], [-11.61, -2.62, 21.2], [-10.49, -2.16, 21.19], [-12.75, -3.09, 21.21], [-9.06, -2.63, 22.89], [-12.65, -0.02, 22.79], [-11.54, 0.48, 22.79], [-13.76, -0.51, 22.8], [-15.15, -0.01, 24.28], [-11.61, -2.63, 24.38], [-10.55, -2.03, 24.34], [-12.67, -3.23, 24.4], [-4.79, 0.53, 51.05], [-2.58, 1.54, 50.75], [-4.99, -0.02, 48.71], [-5.82, 3.15, 48.41], [-4.39, 1.66, 45.69], [-3.14, -0.38, 45.4], [-5.56, -1.95, 43.33], [-3.35, -0.95, 43.03], [-4.72, 0.66, 40.42], [-2.52, 1.66, 40.13], [-4.94, 0.1, 38.06], [-5.77, 3.27, 37.76], [-4.39, 1.66, 35.15], [-3.14, -0.38, 34.86], [-5.56, -1.95, 32.79], [-3.35, -0.95, 32.5], [-4.74, 0.56, 29.68], [-2.56, 1.54, 29.46], [-5.03, -0.07, 27.24], [-5.85, 3.01, 27.03], [-8.24, 1.57, 51.05], [-6.03, 2.58, 50.75], [-8.45, 1.03, 48.71], [-7.2, -1.02, 48.41], [-7.84, 2.7, 45.69], [-6.59, 0.66, 45.4], [-9.01, -0.9, 43.33], [-6.8, 0.09, 43.03], [-8.18, 1.71, 40.42], [-5.97, 2.7, 40.13], [-8.39, 1.14, 38.06], [-7.15, -0.9, 37.76], [-7.84, 2.7, 35.15], [-6.59, 0.66, 34.86], [-9.01, -0.9, 32.79], [-6.8, 0.09, 32.5], [-8.19, 1.65, 29.85], [-5.99, 2.62, 29.5], [-8.41, 1.14, 27.51], [-7.28, -1.03, 27.18], [-13.07, -1.56, 51.05], [-10.87, -0.55, 50.75], [-13.28, -2.1, 48.71], [-12.03, -4.15, 48.41], [-12.67, -0.43, 45.69], [-11.42, -2.47, 45.4], [-0.72, 1.18, 43.33], [-11.63, -3.04, 43.03], [-13.01, -1.43, 40.42], [-10.8, -0.43, 40.13], [-13.23, -1.99, 38.06], [-11.98, -4.03, 37.76], [-12.67, -0.43, 35.15], [-11.42, -2.47, 34.86], [-0.72, 1.18, 32.79], [-11.63, -3.04, 32.5], [-13.07, -1.53, 29.75], [-10.85, -0.48, 29.45], [-13.21, -2.07, 27.41], [-12.02, -4.13, 27.18], [-9.62, -2.6, 51.05], [-7.41, -1.59, 50.75], [-9.82, -3.15, 48.71], [-10.65, 0.02, 48.41], [-9.22, -1.47, 45.69], [-10.05, 1.71, 45.4], [-12.46, 0.14, 43.33], [-10.26, 1.14, 43.03], [-9.55, -2.47, 40.42], [-7.35, -1.47, 40.13], [-9.77, -3.03, 38.06], [-10.6, 0.14, 37.76], [-9.22, -1.47, 35.15], [-10.05, 1.71, 34.86], [-12.46, 0.14, 32.79], [-10.26, 1.14, 32.5], [-9.6, -2.52, 29.81], [-7.39, -1.51, 29.54], [-9.83, -3.08, 27.47], [-10.59, 0.18, 27.18], [-1.33, -0.51, 51.05], [-12.24, -4.72, 50.75], [-3.61, 4.16, 48.71], [-2.37, 2.11, 48.41], [-0.93, 0.61, 45.69], [-1.76, 3.79, 45.4], [-4.18, 2.23, 43.33], [-1.97, 3.23, 43.03], [-1.27, -0.38, 40.42], [-12.18, -4.6, 40.13], [-3.56, 4.27, 38.06], [-2.32, 2.23, 37.76], [-0.93, 0.61, 35.15], [-1.76, 3.79, 34.86], [-4.18, 2.23, 32.79], [-1.97, 3.23, 32.5], [-3.43, 4.68, 29.7], [-12.25, -4.72, 29.5], [-3.6, 4.13, 27.34], [-2.31, 2.12, 27.05]], "relaxed_positions_A": [[-6.09, 2.61, 6.83], [-7.59, -0.0, 6.55], [-6.55, 0.65, 6.58], [-8.63, -0.65, 6.58], [-5.06, 0.0, 8.1], [-8.63, 2.61, 8.25], [-5.45, -2.1, 8.26], [-9.73, 2.09, 8.26], [-6.1, 2.61, 9.89], [-7.6, -0.0, 9.85], [-6.47, 0.47, 9.84], [-8.73, -0.47, 9.84], [-5.06, 0.0, 11.48], [-8.63, 2.61, 11.48], [-5.42, -2.16, 11.48], [-9.77, 2.16, 11.48], [-6.1, 2.61, 13.1], [-7.6, 0.0, 13.1], [-6.46, 0.45, 13.1], [-8.73, -0.45, 13.1], [-5.06, 0.0, 14.72], [-8.63, 2.61, 14.72], [-5.42, -2.16, 14.72], [-9.77, 2.16, 14.72], [-6.1, 2.61, 16.34], [-7.6, 0.0, 16.34], [-6.46, 0.45, 16.34], [-8.73, -0.45, 16.34], [-5.06, 0.0, 17.96], [-8.63, 2.61, 17.96], [-5.42, -2.16, 17.96], [-9.77, 2.16, 17.96], [-6.11, 2.62, 19.61], [-7.59, 0.0, 19.59], [-6.46, 0.47, 19.61], [-8.72, -0.46, 19.57], [-5.07, 0.03, 21.22], [-6.55, -2.61, 21.22], [-5.43, -2.12, 21.25], [-9.75, 2.12, 21.2], [-6.13, 2.65, 22.95], [-7.58, 0.0, 22.84], [-6.49, 0.53, 22.89], [-8.68, -0.53, 22.8], [-10.12, -0.06, 24.25], [-8.63, 2.59, 24.47], [-5.52, -1.96, 24.49], [-9.66, 1.93, 24.41], [-14.15, -2.61, 6.83], [-2.53, -0.0, 6.55], [-1.49, 0.65, 6.58], [-3.56, -0.65, 6.58], [-15.18, 0.0, 8.1], [-3.57, 2.61, 8.25], [-2.47, 3.12, 8.26], [-4.67, 2.09, 8.26], [-14.15, -2.61, 9.89], [-2.53, -0.0, 9.85], [-1.4, 0.47, 9.84], [-3.66, -0.47, 9.84], [-2.08, 5.22, 11.48], [-3.57, 2.61, 11.48], [-2.43, 3.06, 11.48], [-4.71, 2.16, 11.48], [-1.04, 2.61, 13.1], [-2.53, 0.0, 13.1], [-1.39, 0.45, 13.1], [-3.67, -0.45, 13.1], [-2.08, 5.22, 14.72], [-3.57, 2.61, 14.72], [-2.43, 3.06, 14.72], [-4.71, 2.16, 14.72], [-1.04, 2.61, 16.34], [-2.53, 0.0, 16.34], [-1.39, 0.45, 16.34], [-3.67, -0.45, 16.34], [-2.08, 5.22, 17.96], [-3.57, 2.61, 17.96], [-2.43, 3.06, 17.96], [-4.71, 2.16, 17.96], [-14.15, -2.61, 19.6], [-2.54, 0.0, 19.59], [-1.4, 0.45, 19.58], [-3.68, -0.44, 19.61], [-15.19, -0.01, 21.17], [-3.58, 2.62, 21.23], [-2.43, 3.06, 21.22], [-4.72, 2.18, 21.24], [-14.14, -2.62, 22.9], [-2.54, 0.01, 22.85], [-1.41, 0.47, 22.82], [-3.67, -0.44, 22.88], [-5.08, 0.06, 24.38], [-3.55, 2.66, 24.43], [-2.46, 3.22, 24.43], [-4.63, 2.08, 24.45], [-9.08, -2.61, 6.83], [-12.65, -0.0, 6.55], [-11.62, 0.65, 6.58], [-13.69, -0.65, 6.58], [-10.12, 0.0, 8.1], [-11.62, -2.61, 8.25], [-10.52, -2.1, 8.26], [-12.72, -3.12, 8.26], [-9.09, -2.61, 9.89], [-12.66, -0.0, 9.85], [-11.53, 0.47, 9.84], [-13.79, -0.47, 9.84], [-10.13, 0.0, 11.48], [-11.62, -2.61, 11.48], [-10.48, -2.16, 11.48], [-12.76, -3.06, 11.48], [-9.09, -2.61, 13.1], [-12.66, 0.0, 13.1], [-11.52, 0.45, 13.1], [-13.8, -0.45, 13.1], [-10.13, 0.0, 14.72], [-11.62, -2.61, 14.72], [-10.48, -2.16, 14.72], [-12.76, -3.06, 14.72], [-9.09, -2.61, 16.34], [-12.66, 0.0, 16.34], [-11.52, 0.45, 16.34], [-13.8, -0.45, 16.34], [-10.13, 0.0, 17.96], [-11.62, -2.61, 17.96], [-10.48, -2.16, 17.96], [-12.76, -3.06, 17.96], [-9.08, -2.62, 19.59], [-12.66, -0.01, 19.58], [-11.52, 0.44, 19.58], [-13.79, -0.46, 19.58], [-10.11, -0.02, 21.16], [-11.61, -2.62, 21.2], [-10.48, -2.17, 21.2], [-12.75, -3.08, 21.21], [-9.06, -2.65, 22.9], [-12.65, -0.02, 22.8], [-11.52, 0.46, 22.79], [-13.77, -0.49, 22.8], [-15.17, -0.0, 24.27], [-11.62, -2.64, 24.38], [-10.55, -2.05, 24.35], [-12.69, -3.23, 24.41], [-4.81, 0.48, 50.99], [-2.6, 1.49, 50.69], [-5.02, -0.06, 48.65], [-5.85, 3.11, 48.35], [-4.41, 1.61, 45.63], [-3.16, -0.43, 45.34], [-5.58, -2.0, 43.26], [-3.37, -1.0, 42.97], [-4.75, 0.61, 40.36], [-2.54, 1.61, 40.07], [-4.96, 0.05, 37.99], [-5.79, 3.22, 37.7], [-4.41, 1.61, 35.09], [-3.16, -0.43, 34.8], [-5.58, -2.0, 32.72], [-3.37, -1.0, 32.43], [-4.75, 0.57, 29.7], [-2.56, 1.54, 29.48], [-5.03, -0.07, 27.27], [-5.82, 3.03, 27.11], [-8.27, 1.52, 50.99], [-6.06, 2.54, 50.69], [-8.47, 0.98, 48.65], [-7.22, -1.07, 48.35], [-7.87, 2.65, 45.63], [-6.62, 0.61, 45.34], [-9.03, -0.95, 43.26], [-6.83, 0.04, 42.97], [-8.2, 1.66, 40.36], [-5.99, 2.66, 40.07], [-8.42, 1.09, 37.99], [-7.17, -0.95, 37.7], [-7.87, 2.65, 35.09], [-6.62, 0.61, 34.8], [-9.03, -0.95, 32.72], [-6.83, 0.04, 32.43], [-8.2, 1.67, 29.88], [-5.99, 2.62, 29.54], [-8.41, 1.15, 27.52], [-7.28, -1.01, 27.19], [-13.1, -1.61, 50.99], [-10.89, -0.6, 50.69], [-13.3, -2.15, 48.65], [-12.05, -4.2, 48.35], [-12.7, -0.48, 45.63], [-11.45, -2.52, 45.34], [-0.75, 1.13, 43.26], [-11.66, -3.09, 42.97], [-13.03, -1.47, 40.36], [-10.82, -0.48, 40.07], [-13.25, -2.04, 37.99], [-12.0, -4.08, 37.7], [-12.7, -0.48, 35.09], [-11.45, -2.52, 34.8], [-0.75, 1.13, 32.72], [-11.66, -3.09, 32.43], [-13.06, -1.52, 29.78], [-10.86, -0.46, 29.46], [-13.23, -2.08, 27.44], [-12.0, -4.12, 27.21], [-9.64, -2.65, 50.99], [-7.44, -1.64, 50.69], [-9.85, -3.2, 48.65], [-10.68, -0.03, 48.35], [-9.24, -1.52, 45.63], [-10.07, 1.66, 45.34], [-12.49, 0.09, 43.26], [-10.28, 1.09, 42.97], [-9.58, -2.52, 40.36], [-7.37, -1.52, 40.07], [-9.8, -3.08, 37.99], [-10.62, 0.09, 37.7], [-9.24, -1.52, 35.09], [-10.07, 1.66, 34.8], [-12.49, 0.09, 32.72], [-10.28, 1.09, 32.43], [-9.6, -2.49, 29.85], [-7.39, -1.49, 29.54], [-9.84, -3.05, 27.51], [-10.6, 0.24, 27.18], [-1.36, -0.56, 50.99], [-12.27, -4.77, 50.69], [-3.64, 4.11, 48.65], [-2.39, 2.06, 48.35], [-0.96, 0.56, 45.63], [-1.79, 3.74, 45.34], [-4.2, 2.18, 43.26], [-2.0, 3.18, 42.97], [-1.29, -0.43, 40.36], [-12.2, -4.65, 40.07], [-3.59, 4.22, 37.99], [-2.34, 2.18, 37.7], [-0.96, 0.56, 35.09], [-1.79, 3.74, 34.8], [-4.2, 2.18, 32.72], [-2.0, 3.18, 32.43], [-3.42, 4.7, 29.73], [-12.25, -4.71, 29.53], [-3.61, 4.13, 27.37], [-2.31, 2.12, 27.08]], "largest_force_eV_per_A": 0.054}, "run_times": ["structure search with the learned potential PET-MAD and D3 (244 atoms): 803 s on 16 vCPUs (AMD EPYC).", "r²SCAN+rVV10 potentials and edges of a bulk crystal in our DFT code, 2 runs (4 to 8 atoms): 4 to 6 s each on 16 vCPUs (AMD EPYC, Intel Xeon).", "HSE06 band edges of a bulk crystal in our DFT code, 2 runs (4 to 8 atoms): 6 s each on 16 vCPUs (AMD EPYC).", "r²SCAN+rVV10 relaxation of a slab in our DFT code, 3 runs (100 to 244 atoms): 135 to 903 s each on 16 vCPUs (Intel Xeon).", "r²SCAN+rVV10 single point of a slab in our DFT code, 3 runs (100 to 244 atoms): 64 to 340 s each on 16 vCPUs (Intel Xeon)."]}